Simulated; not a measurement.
{"material": "Pbcm CaNb₂O₄(100) on Pa-3 PtAs₂(100)", "family": "junctions of semiconductors and insulators", "design": {"substrate": "PtAs2", "film": "CaNb2O4", "fit": 1}, "method": "One abrupt interface between two stoichiometric slabs in vacuum, at 0 K, with the film strained to the substrate. Indices are on the axes of each space group's standard setting. Each crystal was relaxed beforehand in r²SCAN+rVV10 in VASP. The learned potential PET-MAD ranked its faces and endings, and with D3 chose the arrangement, and but for magnetic metals and some other magnets set the film's thinning and inner displacements and each slab's far face, which DFT holds as they are. r²SCAN+rVV10 in our DFT code (PAW, 480 eV, dipole correction) relaxed up to 6 Å on each side of the interface, and the same atoms of each slab alone, for up to three pairs of endings. The values are those of the pair with the highest work of separation less the cost of its two cuts, which is the potential's less what the bare slabs gain in DFT. Band edges are those of the unstrained bulk crystals in HSE06, plus any spin–orbit shift, lined up by the atoms' potentials in each slab's middle, and followed to the interface along any field there. The spin–orbit shifts of PtAs₂ and CaNb₂O₄ are from r²SCAN in VASP.", "check_against_measurements": {"summary": "The valence offsets were compared with published measurements on 103 pairs, whatever face was measured, and the conduction offsets on 40, many of them derived from measured gaps. They were 0.91 and 0.93 eV off (root mean square). Half of the valence offsets were within 0.38 eV, but 19 missed by over 1 eV, and the worst by 3.9 eV. Sorted afterwards, those with a face that is said to be made neutral by a partly filled plane, or with a warning of a field, did no better than predicting no change, and those with a gap of over 6 eV were about 1.2 eV off. The work and the dipole are unchecked. About a fifth of the library was added after this comparison: most of its magnets, ordered alloys and semimetals, every crystal of over 24 atoms, and those with Pr, Nd or a noble gas.", "properties": {"valence offset": {"bar": "missed, with a mean error in a change of 0.92 eV, against a bar of 0.35 and 1.76 for predicting no change", "least_change_taken_as_resolved": "0.95 eV"}, "conduction offset": {"bar": "missed, with a mean error in a change of 0.70 eV, against a bar of 0.35 and 1.42 for predicting no change", "least_change_taken_as_resolved": "0.95 eV"}}}, "warnings": ["Only those faces of CaNb₂O₄ that have small cells were tried, so it may have one of lower energy.", "Nothing tests how far the two crystals would react in time, or whether this interface could be grown. Other faces, endings or oxygen contents can give very different values."], "caution": "Some of these results are doubtful; see the notes after them.", "substrate": {"formula": "PtAs2", "space_group": "Pa-3", "lattice_lengths_A": [5.996, 5.996, 5.996], "face": "(100)", "cells_in_the_ending": 1, "outer_planes_before_relaxing": "As₂, Pt₂ at 0.7 Å, As₂ at 1.4 Å, As₂ at 3.0 Å", "on_the_relaxed_bare_face": "each element's outermost atom lies at a depth of 0.0 Å for As and 0.8 Å for Pt", "hse06_gap_eV": 0.64, "r2scan_rvv10_gap_without_spin_orbit_coupling_eV": 0.44, "spin_orbit_coupling_included": true, "bare_ionisation_energy_eV": 5.56, "bare_electron_affinity_eV": 4.92}, "film": {"formula": "CaNb2O4", "space_group": "Pbcm", "lattice_lengths_A": [5.048, 11.88, 5.831], "face": "(100)", "cells_in_the_ending": 1, "outer_planes_before_relaxing": "Nb₂, O₄ at 0.8 Å, Ca₂Nb₂ at 2.4 Å (the cut goes through a plane of O₈, and leaves it partly filled, with O₄)", "on_the_relaxed_bare_face": "each element's outermost atom lies at a depth of 0.0 Å for Nb, 0.7 Å for O and 2.4 Å for Ca", "note": "The lattice lengths are the unstrained crystal's, and the bare levels the strained film's.", "hse06_gap_eV": 2.09, "r2scan_rvv10_gap_without_spin_orbit_coupling_eV": 1.5, "spin_orbit_coupling_included": true, "bare_ionisation_energy_eV": 4.17, "bare_electron_affinity_eV": 2.08}, "fit": "1 cell of CaNb₂O₄(100) on 2 of PtAs₂(100), with [001] along [010], in 71.9 Å² and 236 atoms; the film is strained by +2.8% and +0.9% in the plane and −0.9% along its normal", "values": {"valence_offset_eV": 0.03, "conduction_offset_eV": 1.49, "work_of_separation_J_per_m2": null, "shortest_distance_across_A": 2.61, "interface_dipole_eV": -1.35, "alignment": "between types I and II, as the two valence edges are nearly level"}, "standard_errors": {"work_of_separation_J_per_m2": null, "valence_offset_eV": 0.07, "conduction_offset_eV": 0.07, "interface_dipole_eV": 0.42}, "definitions": {"valence_offset_eV": "The film's valence edge less the substrate's.", "conduction_offset_eV": "The film's conduction edge less the substrate's.", "work_of_separation_J_per_m2": "The energy to part the interface into two relaxed slabs, with the film still strained.", "shortest_distance_across_A": "The shortest distance between an atom of the substrate and one of the film.", "interface_dipole_eV": "How far joining raises the film's levels against the substrate's, from where a common vacuum level puts them.", "standard_errors": "Rough allowances for tied endings, a field in a slab, charge in r²SCAN's bands or a semimetal's gap on the k-mesh. They aren't statistical, and leave out the method's own error."}, "search": ["PtAs₂ ends, before relaxing and in one cell of its face, in As₂, Pt₂ at 0.7 Å, As₂ at 1.4 Å, As₂ at 3.0 Å", "CaNb₂O₄ ends, before relaxing and in one cell of its face, in Nb₂, O₄ at 0.8 Å, Ca₂Nb₂ at 2.4 Å (the cut goes through a plane of O₈, and leaves it partly filled, with O₄)"], "other_endings": null, "bonding": "shortest distance across 2.61 Å (Nb–As, the film's atom first); contacts within 1.17 times their covalent radii and 0.7 Å of both atoms' shortest: Nb–As 5.6 per nm² at 2.61–3.12 Å, Nb–Pt 2.8 per nm² at 2.77–3.24 Å", "structure": {"cell_A": [[5.996, 0.0, 0.0], [0.0, 11.992, 0.0], [0.0, 0.0, 64.0]], "symbols": "As As Pt Pt As As As As Pt Pt As As As As Pt Pt As As As As Pt Pt As As As As Pt Pt As As As As Pt Pt As As As As Pt Pt As As As As Pt Pt As As As As Pt Pt As As As As Pt Pt As As As As Pt Pt As As As As Pt Pt As As As As Pt Pt As As As As Pt Pt As As As As Pt Pt As As As As Pt Pt As As Nb Nb O O O O Ca Ca Nb Nb O O O O O O O O Nb Nb Ca Ca Nb Nb O O O O O O O O Nb Nb Ca Ca Nb Nb O O O O O O O O Nb Nb Ca Ca Nb Nb O O O O O O O O Nb Nb Ca Ca Nb Nb O O O O O O O O Nb Nb Ca Ca Nb Nb O O O O O O O O Nb Nb Ca Ca Nb Nb O O O O O O O O Nb Nb Ca Ca Nb Nb O O O O O O O O Nb Nb Ca Ca Nb Nb O O O O O O O O Nb Nb Ca Ca O O O O Nb Nb", "substrate_atoms": 96, "positions_from_the_learned_potential_A": [[3.76, 3.82, 6.88], [5.23, 0.82, 6.88], [5.93, 3.02, 7.66], [3.06, 0.02, 7.66], [2.29, 2.33, 8.11], [0.7, 5.33, 8.11], [3.7, 5.29, 9.87], [5.29, 2.29, 9.87], [0.01, 11.99, 10.52], [2.99, 2.99, 10.52], [2.29, 0.71, 11.21], [0.71, 3.7, 11.21], [3.7, 3.7, 12.82], [5.3, 0.7, 12.82], [0.0, 3.0, 13.52], [3.0, 0.0, 13.52], [2.3, 2.3, 14.21], [0.7, 5.3, 14.21], [3.7, 5.3, 15.82], [5.3, 2.3, 15.82], [0.0, 0.0, 16.51], [3.0, 3.0, 16.51], [2.3, 0.7, 17.21], [0.7, 3.7, 17.21], [3.7, 3.7, 18.81], [5.3, 0.7, 18.81], [0.0, 3.0, 19.51], [3.0, 0.0, 19.51], [2.3, 2.3, 20.21], [0.7, 5.3, 20.21], [3.7, 5.3, 21.81], [5.3, 2.3, 21.81], [0.0, 0.0, 22.51], [3.0, 3.0, 22.51], [2.3, 0.7, 23.21], [0.7, 3.7, 23.21], [3.71, 3.71, 24.83], [5.29, 0.72, 24.79], [5.99, 3.0, 25.53], [3.0, 11.99, 25.45], [2.3, 2.3, 26.16], [0.7, 5.28, 26.23], [3.69, 5.35, 28.02], [5.27, 2.38, 27.94], [5.95, 0.0, 28.36], [2.92, 3.05, 28.41], [2.24, 0.78, 28.97], [0.71, 3.77, 29.38], [3.76, 9.82, 6.88], [5.23, 6.82, 6.88], [5.93, 9.02, 7.66], [3.06, 6.02, 7.66], [2.29, 8.33, 8.11], [0.7, 11.33, 8.11], [3.7, 11.28, 9.87], [5.29, 8.29, 9.87], [0.01, 5.99, 10.52], [2.99, 8.99, 10.52], [2.29, 6.7, 11.21], [0.71, 9.7, 11.21], [3.7, 9.69, 12.82], [5.3, 6.69, 12.82], [0.0, 8.99, 13.52], [3.0, 6.0, 13.52], [2.3, 8.3, 14.21], [0.7, 11.29, 14.21], [3.7, 11.29, 15.82], [5.3, 8.3, 15.82], [0.0, 6.0, 16.51], [3.0, 8.99, 16.51], [2.3, 6.69, 17.21], [0.7, 9.69, 17.21], [3.7, 9.69, 18.81], [5.3, 6.69, 18.81], [0.0, 8.99, 19.51], [3.0, 6.0, 19.51], [2.3, 8.3, 20.21], [0.7, 11.29, 20.21], [3.7, 11.29, 21.81], [5.3, 8.3, 21.81], [0.0, 6.0, 22.51], [3.0, 8.99, 22.51], [2.3, 6.69, 23.21], [0.7, 9.69, 23.21], [3.7, 9.67, 24.8], [5.3, 6.68, 24.84], [0.0, 8.98, 25.51], [3.01, 5.99, 25.55], [2.31, 8.27, 26.18], [0.69, 11.29, 26.11], [3.71, 11.27, 27.77], [5.32, 8.25, 27.9], [0.09, 5.99, 28.48], [3.05, 9.02, 28.4], [2.29, 6.84, 29.39], [0.84, 9.75, 29.01], [3.94, 5.44, 57.12], [0.94, 5.44, 57.12], [2.44, 6.7, 56.53], [5.44, 4.17, 56.54], [2.44, 4.11, 56.49], [5.43, 6.76, 56.5], [2.43, 2.34, 54.8], [5.43, 8.53, 54.79], [2.44, 5.46, 54.79], [5.43, 5.41, 54.79], [0.93, 0.79, 53.97], [3.94, 0.79, 53.96], [0.94, 10.08, 53.96], [3.93, 10.08, 53.97], [0.96, 4.11, 53.98], [3.92, 4.11, 53.98], [0.92, 6.77, 53.98], [3.95, 6.77, 53.98], [5.44, 11.38, 53.21], [2.44, 11.48, 53.21], [5.43, 2.46, 53.06], [2.44, 8.41, 53.06], [3.93, 5.44, 52.28], [0.94, 5.43, 52.28], [5.43, 0.69, 51.58], [2.44, 10.17, 51.57], [5.44, 10.14, 51.55], [2.44, 0.73, 51.55], [2.43, 6.74, 51.48], [5.43, 4.13, 51.48], [2.44, 4.17, 51.46], [5.43, 6.7, 51.45], [3.94, 11.43, 50.74], [0.94, 11.43, 50.74], [2.44, 2.39, 49.96], [5.43, 8.48, 49.96], [2.44, 5.48, 49.81], [5.44, 5.38, 49.81], [0.91, 0.78, 49.05], [3.96, 0.78, 49.05], [0.96, 10.09, 49.05], [3.91, 10.09, 49.05], [0.96, 4.09, 48.98], [3.91, 4.09, 48.98], [0.91, 6.77, 48.97], [3.96, 6.77, 48.97], [5.43, 11.38, 48.22], [2.44, 11.48, 48.22], [5.44, 2.48, 48.07], [2.44, 8.39, 48.07], [3.94, 5.43, 47.29], [0.94, 5.43, 47.29], [5.43, 0.71, 46.58], [2.44, 10.16, 46.58], [5.44, 10.13, 46.54], [2.43, 0.74, 46.53], [2.43, 6.74, 46.48], [5.44, 4.13, 46.49], [2.44, 4.17, 46.45], [5.43, 6.7, 46.44], [3.94, 11.43, 45.73], [0.94, 11.43, 45.73], [2.44, 2.39, 44.95], [5.43, 8.48, 44.95], [2.44, 5.48, 44.8], [5.44, 5.38, 44.8], [0.91, 0.78, 44.04], [3.96, 0.78, 44.04], [0.96, 10.09, 44.05], [3.91, 10.09, 44.05], [0.96, 4.09, 43.97], [3.91, 4.09, 43.97], [0.91, 6.77, 43.97], [3.96, 6.77, 43.97], [5.43, 11.38, 43.21], [2.44, 11.48, 43.22], [5.44, 2.48, 43.07], [2.44, 8.39, 43.06], [3.94, 5.43, 42.28], [0.94, 5.43, 42.28], [5.43, 0.71, 41.57], [2.44, 10.16, 41.58], [5.44, 10.13, 41.53], [2.43, 0.74, 41.53], [2.43, 6.74, 41.48], [5.44, 4.13, 41.48], [2.44, 4.17, 41.44], [5.43, 6.7, 41.43], [3.94, 11.43, 40.73], [0.94, 11.43, 40.73], [2.44, 2.39, 39.95], [5.43, 8.48, 39.95], [2.44, 5.48, 39.8], [5.44, 5.38, 39.8], [0.91, 0.78, 39.04], [3.96, 0.78, 39.04], [0.96, 10.09, 39.04], [3.91, 10.09, 39.04], [0.96, 4.09, 38.97], [3.91, 4.09, 38.97], [0.91, 6.77, 38.96], [3.96, 6.77, 38.96], [5.43, 11.38, 38.21], [2.44, 11.48, 38.21], [5.44, 2.48, 38.06], [2.44, 8.39, 38.06], [3.94, 5.43, 37.28], [0.94, 5.43, 37.28], [5.42, 0.7, 36.59], [2.42, 10.16, 36.58], [5.43, 10.11, 36.55], [2.43, 0.74, 36.56], [2.44, 6.72, 36.46], [5.44, 4.15, 36.46], [2.44, 4.19, 36.42], [5.44, 6.68, 36.43], [3.92, 11.42, 35.77], [0.92, 11.43, 35.76], [2.45, 2.41, 34.92], [5.43, 8.47, 34.9], [2.45, 5.5, 34.78], [5.44, 5.39, 34.78], [0.89, 0.77, 34.11], [3.94, 0.76, 34.12], [0.92, 10.12, 34.07], [3.9, 10.11, 34.08], [0.96, 4.11, 34.04], [3.95, 4.11, 34.03], [0.95, 6.77, 34.01], [3.94, 6.77, 34.02], [5.39, 11.43, 33.27], [2.42, 11.45, 33.32], [5.5, 2.66, 32.93], [2.46, 8.18, 32.79], [5.36, 0.77, 31.64], [2.44, 10.23, 31.64], [5.34, 10.28, 31.58], [2.43, 0.74, 31.76], [3.86, 11.54, 30.78], [0.92, 11.5, 30.91]], "relaxed_positions_A": [[3.76, 3.82, 6.88], [5.23, 0.82, 6.88], [5.93, 3.02, 7.66], [3.06, 0.02, 7.66], [2.29, 2.33, 8.11], [0.7, 5.33, 8.11], [3.7, 5.29, 9.87], [5.29, 2.29, 9.87], [0.01, 11.99, 10.52], [2.99, 2.99, 10.52], [2.29, 0.71, 11.21], [0.71, 3.7, 11.21], [3.7, 3.7, 12.82], [5.3, 0.7, 12.82], [0.0, 3.0, 13.52], [3.0, 0.0, 13.52], [2.3, 2.3, 14.21], [0.7, 5.3, 14.21], [3.7, 5.3, 15.82], [5.3, 2.3, 15.82], [0.0, 0.0, 16.51], [3.0, 3.0, 16.51], [2.3, 0.7, 17.21], [0.7, 3.7, 17.21], [3.7, 3.7, 18.81], [5.3, 0.7, 18.81], [0.0, 3.0, 19.51], [3.0, 0.0, 19.51], [2.3, 2.3, 20.21], [0.7, 5.3, 20.21], [3.7, 5.3, 21.81], [5.3, 2.3, 21.81], [0.0, 0.0, 22.51], [3.0, 3.0, 22.51], [2.3, 0.7, 23.21], [0.7, 3.7, 23.21], [3.7, 3.69, 24.82], [5.3, 0.7, 24.79], [5.99, 2.98, 25.52], [3.01, 11.98, 25.45], [2.3, 2.27, 26.16], [0.7, 5.26, 26.2], [3.7, 5.37, 27.94], [5.31, 2.39, 27.9], [5.95, 0.03, 28.41], [2.97, 3.07, 28.4], [2.29, 0.8, 29.0], [0.76, 3.82, 29.29], [3.76, 9.82, 6.88], [5.23, 6.82, 6.88], [5.93, 9.02, 7.66], [3.06, 6.02, 7.66], [2.29, 8.33, 8.11], [0.7, 11.33, 8.11], [3.7, 11.28, 9.87], [5.29, 8.29, 9.87], [0.01, 5.99, 10.52], [2.99, 8.99, 10.52], [2.29, 6.7, 11.21], [0.71, 9.7, 11.21], [3.7, 9.69, 12.82], [5.3, 6.69, 12.82], [0.0, 8.99, 13.52], [3.0, 6.0, 13.52], [2.3, 8.3, 14.21], [0.7, 11.29, 14.21], [3.7, 11.29, 15.82], [5.3, 8.3, 15.82], [0.0, 6.0, 16.51], [3.0, 8.99, 16.51], [2.3, 6.69, 17.21], [0.7, 9.69, 17.21], [3.7, 9.69, 18.81], [5.3, 6.69, 18.81], [0.0, 8.99, 19.51], [3.0, 6.0, 19.51], [2.3, 8.3, 20.21], [0.7, 11.29, 20.21], [3.7, 11.29, 21.81], [5.3, 8.3, 21.81], [0.0, 6.0, 22.51], [3.0, 8.99, 22.51], [2.3, 6.69, 23.21], [0.7, 9.69, 23.21], [3.71, 9.68, 24.8], [5.3, 6.68, 24.83], [0.0, 8.98, 25.51], [3.0, 5.98, 25.53], [2.3, 8.27, 26.17], [0.7, 11.29, 26.14], [3.72, 11.3, 27.77], [5.33, 8.3, 27.9], [0.1, 6.02, 28.42], [3.04, 9.04, 28.38], [2.3, 6.85, 29.31], [0.85, 9.8, 29.03], [3.92, 5.48, 57.21], [0.93, 5.48, 57.21], [2.42, 6.74, 56.62], [5.42, 4.21, 56.62], [2.43, 4.15, 56.58], [5.42, 6.8, 56.58], [2.42, 2.38, 54.89], [5.42, 8.57, 54.88], [2.42, 5.5, 54.88], [5.42, 5.44, 54.88], [0.92, 0.82, 54.05], [3.93, 0.83, 54.05], [0.93, 10.12, 54.05], [3.92, 10.12, 54.05], [0.95, 4.14, 54.07], [3.9, 4.14, 54.07], [0.9, 6.8, 54.06], [3.94, 6.8, 54.06], [5.42, 11.42, 53.3], [2.43, 11.52, 53.3], [5.42, 2.5, 53.15], [2.42, 8.45, 53.15], [3.92, 5.47, 52.37], [0.93, 5.47, 52.37], [5.42, 0.73, 51.66], [2.43, 10.21, 51.66], [5.43, 10.17, 51.64], [2.42, 0.77, 51.64], [2.42, 6.78, 51.57], [5.42, 4.17, 51.57], [2.43, 4.2, 51.55], [5.42, 6.74, 51.54], [3.92, 11.47, 50.83], [0.93, 11.47, 50.83], [2.42, 2.43, 50.05], [5.42, 8.51, 50.05], [2.42, 5.52, 49.9], [5.42, 5.42, 49.9], [0.9, 0.82, 49.14], [3.95, 0.82, 49.14], [0.95, 10.13, 49.14], [3.9, 10.13, 49.14], [0.95, 4.13, 49.07], [3.9, 4.13, 49.07], [0.9, 6.81, 49.06], [3.95, 6.81, 49.06], [5.42, 11.42, 48.31], [2.43, 11.52, 48.31], [5.42, 2.52, 48.16], [2.42, 8.42, 48.16], [3.92, 5.47, 47.38], [0.93, 5.47, 47.38], [5.42, 0.74, 46.67], [2.43, 10.2, 46.67], [5.42, 10.16, 46.63], [2.42, 0.78, 46.62], [2.42, 6.77, 46.57], [5.42, 4.17, 46.58], [2.43, 4.2, 46.54], [5.42, 6.74, 46.53], [3.92, 11.47, 45.82], [0.93, 11.47, 45.82], [2.42, 2.43, 45.04], [5.42, 8.51, 45.04], [2.42, 5.52, 44.89], [5.42, 5.42, 44.89], [0.9, 0.82, 44.13], [3.95, 0.82, 44.13], [0.95, 10.13, 44.14], [3.9, 10.13, 44.14], [0.95, 4.13, 44.06], [3.9, 4.13, 44.06], [0.9, 6.81, 44.06], [3.95, 6.81, 44.06], [5.42, 11.42, 43.3], [2.43, 11.52, 43.3], [5.42, 2.52, 43.16], [2.42, 8.42, 43.15], [3.92, 5.47, 42.37], [0.93, 5.47, 42.37], [5.42, 0.74, 41.66], [2.43, 10.2, 41.66], [5.42, 10.16, 41.62], [2.42, 0.78, 41.62], [2.42, 6.77, 41.57], [5.42, 4.17, 41.57], [2.43, 4.2, 41.53], [5.42, 6.74, 41.52], [3.92, 11.47, 40.82], [0.93, 11.47, 40.82], [2.42, 2.43, 40.03], [5.42, 8.51, 40.04], [2.42, 5.52, 39.89], [5.42, 5.42, 39.89], [0.9, 0.82, 39.13], [3.95, 0.82, 39.13], [0.95, 10.13, 39.13], [3.9, 10.13, 39.13], [0.95, 4.13, 39.06], [3.9, 4.13, 39.06], [0.9, 6.81, 39.05], [3.95, 6.81, 39.05], [5.42, 11.42, 38.3], [2.43, 11.52, 38.3], [5.42, 2.52, 38.15], [2.42, 8.42, 38.15], [3.92, 5.47, 37.37], [0.93, 5.47, 37.37], [5.42, 0.74, 36.69], [2.42, 10.2, 36.68], [5.42, 10.15, 36.64], [2.42, 0.78, 36.64], [2.43, 6.75, 36.56], [5.42, 4.2, 36.55], [2.43, 4.24, 36.5], [5.42, 6.71, 36.51], [3.92, 11.46, 35.85], [0.92, 11.46, 35.85], [2.43, 2.46, 35.02], [5.43, 8.5, 35.01], [2.43, 5.53, 34.85], [5.43, 5.44, 34.85], [0.89, 0.81, 34.19], [3.94, 0.82, 34.2], [0.93, 10.14, 34.15], [3.9, 10.14, 34.16], [0.93, 4.15, 34.14], [3.94, 4.15, 34.13], [0.94, 6.82, 34.13], [3.92, 6.82, 34.13], [5.4, 11.48, 33.35], [2.42, 11.51, 33.39], [5.45, 2.65, 33.13], [2.44, 8.35, 33.09], [5.37, 0.82, 31.74], [2.44, 10.29, 31.73], [5.34, 10.34, 31.63], [2.42, 0.77, 31.83], [3.88, 11.62, 30.87], [0.91, 11.54, 30.97]], "largest_force_eV_per_A": 0.05}, "notes_on_the_results": {"warnings": ["Alone, the slab of PtAs₂ has states deep in its gap, as a face that isn't fully reconstructed does. Its bare levels, the dipole and the work may therefore be far from a real surface's, and so may the line-up where the crystals hardly bond.", "The slab of CaNb₂O₄ carries a field, by which its levels are put 0.46 eV higher at the interface than in its middle. The values are less sure for that.", "Alone, the slab of CaNb₂O₄ has states deep in its gap, as a face that isn't fully reconstructed does. Its bare levels, the dipole and the work may therefore be far from a real surface's, and so may the line-up where the crystals hardly bond.", "The joined cell has next to no gap in r²SCAN, so the offsets depend on how the states there are filled.", "The comparison with measurements had no search of the whole zone, and took every spin–orbit shift from r²SCAN, so it doesn't test how the edges of PtAs₂ are found here.", "Another pair of endings ties with the first, in this ranking or in the potential's alone, so its values could have come first."], "why_null": "Values of work_of_separation_J_per_m2 and other_endings that aren't known to be sound are left out."}, "run_times": ["structure search with the learned potential PET-MAD and D3 (236 atoms): 380 s on 16 vCPUs (AMD EPYC).", "r²SCAN+rVV10 potentials and edges of a bulk crystal in our DFT code, 2 runs (12 to 28 atoms): 6 to 12 s each on 16 vCPUs (AMD EPYC, Intel Xeon).", "HSE06 band edges of a bulk crystal in our DFT code (12 atoms): 10 s on 16 vCPUs (AMD EPYC).", "HSE06 band edges of a bulk crystal in our DFT code (28 atoms): 9 s on 60 vCPUs (AMD EPYC).", "r²SCAN+rVV10 relaxation of a slab in our DFT code, 5 runs (96 to 236 atoms): 331 to 2,318 s each on 16 vCPUs (AMD EPYC, Intel Xeon).", "r²SCAN+rVV10 single point of a slab in our DFT code, 5 runs (96 to 236 atoms): 67 to 711 s each on 16 vCPUs (AMD EPYC, Intel Xeon).", "HSE06 band edges of PtAs₂, at listed points and over the zone, in our DFT code (12 atoms): 17 s on 16 vCPUs (AMD EPYC).", "HSE06 band edges of CaNb₂O₄, at listed points and over the zone, in our DFT code (28 atoms): 26 s on 16 vCPUs (AMD EPYC)."]}